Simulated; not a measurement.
{"formula": "YRh2Al5", "space_group": "Immm", "property": "orbital make-up of the electronic states", "method": {"name": "r²SCAN, with Löwdin's projections of the states", "program": "our DFT code", "known_error": "In our tests on 61 crystals, our DFT code and VASP agreed within 0.05 eV on a centre and 1 point on a share nine times in ten, but another choice of orbitals often changes a share by 10 to 60% of itself, and typically moves a centre by 0.1 eV, or by 0.3 for an early metal's d and 0.7 for a metal's p."}, "notes": ["Our DFT code projects the states on free atoms' orbitals, made orthogonal by Löwdin's method, and our own script averages over energy, so counts and shares are approximate.", "A shell's centre is the mean energy of the middle 80% of its filled states, over all its element's atoms, and its marks are the means around their 10% and 90% points. Its count includes its share of the bonds, so a formally empty shell has one too.", "Energies are from the Fermi level, and states are counted down to −12 eV, or −17 for Y 4d and Al 3p. A shell may have gaps between its marks, so its centre is a mean and needn't be a level. Weight in a distant band can pull a mark far out, and the centre too.", "Densities of states are of both spins, and are converged to about 5%, except beside narrow peaks and in dips. Those at the Fermi level are averaged over about 0.1 eV, so beside a steep edge they take in its tail.", "The rest of the states lies in shells that aren't named, such as most elements' outer s, or in no orbital, as between the atoms. Most metals' empty p shells aren't projected on, so their neighbours' counts and shares take in part of that weight.", "The d shell of Y is wide enough to take in part of the neighbours' states, so its weight in the filled states and at the Fermi level can be too high."], "structure": {"cell": {"a": 3.937, "b": 7.259, "c": 9.754}, "sites": [["Y", "2a", 0, 0, 0], ["Rh", "4j", 0.5, 0, 0.2551], ["Al", "2d", 0.5, 0, 0.5], ["Al", "8l", 0, 0.1897, 0.3463]], "relaxed_in": "r²SCAN", "starting_structure": "a guess, made by putting other elements into a known structure and scaling its cell"}, "values": {"filled_shells": {"Y 4d": {"electrons_per_atom": 1.9, "centre_eV": -2.24, "lower_mark_eV": -5.6, "upper_mark_eV": -0.4}, "Rh 4d": {"electrons_per_atom": 8.6, "centre_eV": -3.12, "lower_mark_eV": -4.8, "upper_mark_eV": -1.4}, "Al 3p": {"electrons_per_atom": 2.1, "centre_eV": -3.57, "lower_mark_eV": -7.4, "upper_mark_eV": -0.6}}, "states_at_the_fermi_level_per_eV_per_atom": 0.45, "mean_states_per_eV_per_atom_in_ranges_from_the_fermi_level": {"−1.5 to 0 eV": 0.5, "−0.3 to 0 eV": 0.45, "0 to 0.3 eV": 0.39, "0 to 1.5 eV": 0.33}, "shares_at_the_fermi_level_percent": {"Al 3p": 48, "Rh 4d": 24, "Y 4d": 16, "the rest": 12}, "states_at_the_fermi_level_per_eV_per_atom_of_its_element": {"Y 4d": 0.57, "Rh 4d": 0.44, "Al 3p": 0.34}}, "ground_state": {"method": "r²SCAN", "program": "our DFT code", "energy_above_hull_meV_per_atom": 138, "magnetic_order": "none"}, "notes_on_the_results": {"notes": ["Within 1.5 eV of the Fermi level the density of states, per eV and atom and averaged over about 0.1 eV, is highest (0.64) at −1.15 eV. Within 1.5 eV of the Fermi level it is lowest (0.28) at +0.55 eV."]}, "run_times": {"this_property": ["Our DFT code, r²SCAN single point with density of states (8 atoms, 10×10×10 k-mesh, 19×19×19 k-mesh for the density of states): 33 s on 16 vCPUs (AMD EPYC)."]}}